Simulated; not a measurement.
{"formula": "La6RhGe2S14", "space_group": "P1", "property": "Bader charges", "method": {"name": "r²SCAN, with Bader's analysis of the density", "program": "our DFT code", "known_error": "In our tests on over 100 crystals, our DFT code's and VASP's mean charges of an element differed by 0.01 e in the median, and by about 0.3 e at most, in perchlorates, where our DFT code's match a calculation with all the electrons."}, "notes": ["Sites are numbered by element in the order of the structure's list, and are given only where an element's atoms differ by 0.05 e or more.", "A Bader charge is not an oxidation state: in a salt it's usually smaller, and in an alloy it also counts how the atoms share the space.", "Our own script averages the atoms' charges, and gives any maximum of the density on a bond between two like atoms of a non-metal or metalloid to those atoms.", "The remaining notes are on the crystal's structure and ground state.", "r²SCAN can choose the wrong magnetic order, or give one to a crystal that really has none."], "caution": "The crystal's structure or ground state is in some doubt; see the notes after the results.", "values": {"mean_charges_e": {"La": 1.94, "Rh": 0.46, "Ge": 1.44, "S": -1.07}, "charges_of_unlike_sites_e": {"S1": -1.16, "S2": -1.09, "S3": -1.09, "S4": -1.03, "S5": -1.03, "S6": -1.03, "S7": -1.04, "S8": -1.1, "S9": -1.1, "S10": -1.16, "S11": -1.03, "S12": -1.03, "S13": -1.04, "S14": -1.06}, "mean_basin_volumes_Å3": {"La": 20.8, "Rh": 16.2, "Ge": 12.1, "S": 27.0}}, "structure": {"cell": {"a": 5.864, "b": 10.227, "c": 10.358, "alpha": 119.18, "beta": 90.44, "gamma": 90}, "sites": [["La", "1a", 0, 0, 0], ["La", "1a", 0.0005, 0.5823, 0.4877], ["La", "1a", 0.4948, 0.4638, 0.7231], ["La", "1a", 0.4973, 0.3524, 0.1325], ["La", "1a", 0.4992, 0.8772, 0.2357], ["La", "1a", 0.9972, 0.1073, 0.5872], ["Rh", "1a", 0.2654, 0.2303, 0.361], ["Ge", "1a", 0.413, 0.8996, 0.6937], ["Ge", "1a", 0.918, 0.5608, 0.0293], ["S", "1a", 0.0169, 0.3973, 0.621], ["S", "1a", 0.0376, 0.3129, 0.213], ["S", "1a", 0.0383, 0.9987, 0.2749], ["S", "1a", 0.2651, 0.8169, 0.469], ["S", "1a", 0.2657, 0.7519, 0.7735], ["S", "1a", 0.2665, 0.126, 0.8346], ["S", "1a", 0.2896, 0.5652, 0.0322], ["S", "1a", 0.4847, 0.4632, 0.4435], ["S", "1a", 0.4872, 0.1518, 0.5143], ["S", "1a", 0.5079, 0.0624, 0.1033], ["S", "1a", 0.7688, 0.7123, 0.9543], ["S", "1a", 0.7701, 0.3339, 0.8863], ["S", "1a", 0.7725, 0.6408, 0.2538], ["S", "1a", 0.7848, 0.8958, 0.6902]], "relaxed_in": "r²SCAN", "starting_structure": "a guess, made by putting other elements into another crystal's structure, and relaxing or resizing it with learned potentials"}, "ground_state": {"method": "r²SCAN", "program": "our DFT code", "energy_above_hull_meV_per_atom": 1, "magnetic_order": "ferromagnetic", "kind_of_order_is_decided_in_this_method": false}, "notes_on_the_results": {"notes": ["The remaining notes are on the crystal's structure and ground state.", "The crystal's relaxation began in space group P3 with 23 atoms in the primitive cell, and didn't keep that symmetry.", "The magnetic order is undecided, since the lowest states are too close to rank with confidence.", "Without a U, the gap in r²SCAN of a compound with moments on an open d shell can be several times too narrow.", "The ground state leaves out spin–orbit coupling, which is strong on Rh, and can change or remove the moments, and with them the order and any gap."]}, "run_times": {"this_property": ["Our DFT code, r²SCAN single point with Bader charges (23 atoms, 96 k-points, spin-polarised): 2.3 min on 16 vCPUs (AMD EPYC)."]}}